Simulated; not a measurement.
{"material": "R-3m PtCoO₂(01-12) on Pmn2₁ AgCu₂PS₄(110)", "family": "metals on semiconductors and insulators", "design": {"substrate": "AgCu2PS4", "film": "PtCoO2", "fit": 1}, "method": "One abrupt interface between two stoichiometric slabs in vacuum, at 0 K, with the film strained to the substrate. Indices are on the axes of each space group's standard setting. Each crystal was relaxed beforehand in r²SCAN+rVV10 in VASP. The learned potential PET-MAD ranked its faces and endings, and with D3 chose the arrangement, and but for magnetic metals and some other magnets set the film's thinning and inner displacements and each slab's far face, which DFT holds as they are. r²SCAN+rVV10 in our DFT code (PAW, 480 eV, dipole correction) relaxed up to 6 Å on each side of the interface, and the same atoms of each slab alone, for up to three pairs of endings. The values are those of the pair with the highest work of separation less the cost of its two cuts, which is the potential's less what the bare slabs gain in DFT. Band edges are those of the unstrained bulk crystals in HSE06, plus any spin–orbit shift from r²SCAN in VASP, lined up by the atoms' potentials in each slab's middle, and followed to the interface along any field there.", "check_against_measurements": {"summary": "The barriers were compared with published measurements on 249 pairs, whatever face was measured and with a pair's two barriers related by its measured gap, and were 0.45 eV off for electrons and 0.53 for holes (root mean square), with the largest misses on wide gaps. Their differences between two substrates under one metal beat predicting none, though for electrons only narrowly without the gaps of over 5 eV, but those between two metals on one substrate didn't: they were 0.44 eV off against 0.38, though 70% of those measured at 0.2 eV or more had the right sign. The works were compared with those of 62 pairs, mostly from liquid drops on ceramics or glass and then raised by 28% (the median by which the solid metals' calculated surface energies exceed their liquids' measured surface tensions), and were 0.76 J/m² too high on average, most of all on nitrides, SiC and diamond, and their differences were worse than predicting none (1.04 against 0.54 J/m²). The dipole is unchecked. Where two metals' barriers were calculated to differ by 0.65 eV or more, the measured difference was typically a third of that, so a ranking of metals is the calculation's, and may not hold in real contacts. The 25 electron barriers that were calculated at 0.6 eV or less, with 1.5 eV or more for holes, were 0.5 eV too low on average. About a fifth of the library was added after this comparison: most of its magnets, ordered alloys and semimetals, every crystal of over 24 atoms, and those with Pr, Nd or a noble gas. Eleven electron barriers with those metals, seven of them Cr's, were then 0.77 eV off, or 0.43 without Cr on BN, which was 2.2 eV too low. Three more were stopped unfinished.", "properties": {"electron barrier": {"bar": "missed, with an error in a change of substrate of 0.63 eV, against a bar of 0.40 and 1.31 for predicting no change", "least_change_taken_as_resolved": "0.65 eV"}, "hole barrier": {"bar": "missed, with an error in a change of substrate of 0.80 eV, against a bar of 0.40 and 1.71 for predicting no change", "least_change_taken_as_resolved": "0.8 eV"}}, "failed": {"a barrier's change between two metals on one substrate": "an error of 0.44 eV, against a bar of 0.40 and 0.38 for predicting no change", "work of separation": "an error in a change of 1.04 J/m², against a bar of 0.45 and 0.54 for predicting no change"}}, "warnings": ["Nothing tests how far the two crystals would react in time, or whether this interface could be grown. Other faces, endings or oxygen contents can give very different values."], "caution": "Some of these results are doubtful; see the notes after them.", "substrate": {"formula": "AgCu2PS4", "space_group": "Pmn2_1", "lattice_lengths_A": [7.581, 6.244, 6.148], "face": "(110)", "cells_in_the_ending": 1, "outer_planes_before_relaxing": "AgS, CuS at 0.4 Å, CuS at 1.2 Å, PS at 1.7 Å", "on_the_relaxed_bare_face": "each element's outermost atom lies at a depth of 0.0 Å for S, 0.5 Å for Ag, 1.0 Å for Cu and 1.6 Å for P", "hse06_gap_eV": 2.49, "r2scan_rvv10_gap_without_spin_orbit_coupling_eV": 1.58, "spin_orbit_coupling_included": true, "bare_ionisation_energy_eV": 5.73, "bare_electron_affinity_eV": 3.24}, "film": {"formula": "PtCoO2", "space_group": "R-3m", "lattice_lengths_A": [2.815, 2.815, 17.819], "face": "(01-12)", "cells_in_the_ending": 1, "outer_planes_before_relaxing": "O, PtCo at 0.5 Å, O at 1.1 Å, O at 2.4 Å", "on_the_relaxed_bare_face": "each element's outermost atom lies at a depth of 0.0 Å for O, 0.5 Å for Co and 0.6 Å for Pt", "note": "The lattice lengths are the unstrained crystal's, and the bare levels the strained film's.", "bare_work_function_eV": 5.07}, "fit": "7 cells of PtCoO₂(01-12) on 2 of AgCu₂PS₄(110), with [01-1-1] along [001], in 120.8 Å² and 268 atoms; the film is strained by −0.2% and −0.3% in the plane and +0.4% along its normal", "values": {"electron_barrier_eV": 1.62, "hole_barrier_eV": 0.88, "work_of_separation_J_per_m2": 0.73, "shortest_distance_across_A": 2.16, "interface_dipole_eV": 0.21}, "standard_errors": {}, "definitions": {"electron_barrier_eV": "The substrate's conduction edge less the Fermi level.", "hole_barrier_eV": "The Fermi level less the substrate's valence edge.", "work_of_separation_J_per_m2": "The energy to part the interface into two relaxed slabs, with the film still strained.", "shortest_distance_across_A": "The shortest distance between an atom of the substrate and one of the film.", "interface_dipole_eV": "How far joining raises the film's levels against the substrate's, from where a common vacuum level puts them."}, "search": ["the learned potential PET-MAD, with D3's dispersion, relaxed 32 placings, and has a work of separation of 0.80 J/m² for this one", "AgCu₂PS₄ ends, before relaxing and in one cell of its face, in AgS, CuS at 0.4 Å, CuS at 1.2 Å, PS at 1.7 Å", "PtCoO₂ ends, before relaxing and in one cell of its face, in O, PtCo at 0.5 Å, O at 1.1 Å, O at 2.4 Å"], "other_endings": [], "bonding": "shortest distance across 2.16 Å (O–Cu, the film's atom first); contacts within 1.17 times their covalent radii and 0.7 Å of both atoms' shortest: O–Cu 0.8 per nm² at 2.16 Å, Co–S 2.5 per nm² at 2.23–2.37 Å, Pt–S 1.7 per nm² at 2.52–2.59 Å, Pt–Cu 3.3 per nm² at 2.53–2.84 Å, Pt–Ag 3.3 per nm² at 2.66–2.89 Å, Co–Cu 1.7 per nm² at 2.69–2.72 Å", "structure": {"cell_A": [[6.148, 0.0, 0.0], [0.0, 19.643, 0.0], [0.0, 0.0, 43.2]], "symbols": "Ag S Cu S Cu S P S S P S Cu S Cu S Ag Ag S Cu S Cu S P S S P S Cu S Cu S Ag Ag S Cu S Cu S P S S P S Cu S Cu S Ag Ag S Cu S Cu S P S S P S Cu S Cu S Ag Ag S Cu S Cu S P S S P S Cu S Cu S Ag Ag S Cu S Cu S P S S P S Cu S Cu S Ag Ag S Cu S Cu S P S S P S Cu S Cu S Ag Ag S Cu S Cu S P S S P S Cu S Cu S Ag O Co Pt O O Co Pt O O Co Pt O O Co Pt O O Co Pt O O Co Pt O O Co Pt O O Co Pt O O Co Pt O O Co Pt O O Co Pt O O Co Pt O O Co Pt O O Co Pt O O Co Pt O O Co Pt O O Co Pt O O Co Pt O O Co Pt O O Co Pt O O Co Pt O O Co Pt O O Co Pt O O Co Pt O O Co Pt O O Co Pt O O Co Pt O O Co Pt O O Co Pt O O Co Pt O O Co Pt O O Co Pt O O Co Pt O O Co Pt O O Co Pt O", "substrate_atoms": 128, "positions_from_the_learned_potential_A": [[0.35, 7.02, 7.17], [2.65, 6.42, 6.61], [3.12, 8.34, 7.63], [5.19, 9.1, 7.13], [0.28, 3.31, 8.57], [2.35, 3.35, 7.81], [3.1, 5.21, 8.21], [5.19, 5.13, 8.27], [1.94, 0.06, 8.65], [6.03, 9.67, 8.91], [5.21, 1.68, 9.37], [2.92, 1.93, 9.49], [2.34, 5.95, 10.02], [0.05, 6.17, 10.04], [5.6, 8.35, 10.46], [3.07, 8.39, 10.48], [0.03, 2.7, 11.5], [2.51, 2.64, 11.57], [3.1, 4.79, 11.86], [5.36, 5.07, 11.9], [0.03, 9.17, 12.5], [2.29, 9.27, 12.76], [3.05, 1.34, 13.1], [5.11, 1.21, 13.26], [2.03, 5.89, 13.54], [6.12, 5.76, 13.7], [5.36, 7.65, 14.03], [3.1, 7.75, 14.3], [2.29, 2.03, 14.89], [0.03, 2.31, 14.94], [5.58, 4.49, 15.24], [3.09, 4.42, 15.32], [0.01, 8.53, 16.3], [2.51, 8.46, 16.37], [3.1, 0.82, 16.68], [5.36, 1.1, 16.72], [0.03, 5.2, 17.32], [2.29, 5.3, 17.58], [3.05, 7.19, 17.92], [5.11, 7.06, 18.08], [2.03, 1.92, 18.36], [6.12, 1.79, 18.52], [5.36, 3.68, 18.85], [3.1, 3.78, 19.12], [2.29, 7.89, 19.71], [0.03, 8.3, 19.64], [5.64, 0.51, 20.07], [3.15, 0.41, 20.03], [0.04, 4.93, 21.02], [2.55, 4.46, 21.17], [2.99, 6.64, 21.52], [5.19, 7.24, 21.55], [0.16, 1.15, 22.16], [2.45, 1.24, 22.35], [3.26, 3.11, 22.6], [5.33, 3.1, 22.6], [1.83, 7.9, 23.06], [5.97, 7.55, 23.42], [5.19, 9.23, 24.4], [2.96, 9.14, 24.5], [2.59, 3.51, 24.51], [0.4, 4.01, 24.23], [5.32, 5.93, 24.51], [2.79, 6.04, 24.37], [0.35, 16.84, 7.17], [2.65, 16.24, 6.61], [3.12, 18.17, 7.63], [5.19, 18.92, 7.13], [0.28, 13.13, 8.57], [2.35, 13.17, 7.81], [3.1, 15.04, 8.21], [5.19, 14.95, 8.27], [1.94, 9.88, 8.65], [6.03, 19.49, 8.91], [5.21, 11.51, 9.37], [2.92, 11.75, 9.49], [2.34, 15.77, 10.02], [0.05, 15.99, 10.04], [5.6, 18.17, 10.46], [3.07, 18.21, 10.48], [0.03, 12.52, 11.5], [2.51, 12.46, 11.57], [3.1, 14.61, 11.86], [5.36, 14.89, 11.9], [0.03, 19.0, 12.5], [2.29, 19.09, 12.76], [3.05, 11.16, 13.1], [5.11, 11.03, 13.26], [2.03, 15.71, 13.54], [6.12, 15.58, 13.7], [5.36, 17.47, 14.03], [3.1, 17.57, 14.3], [2.29, 11.85, 14.89], [0.03, 12.13, 14.94], [5.58, 14.31, 15.24], [3.09, 14.24, 15.32], [0.01, 18.35, 16.3], [2.51, 18.29, 16.37], [3.1, 10.64, 16.68], [5.36, 10.92, 16.72], [0.03, 15.03, 17.32], [2.29, 15.12, 17.58], [3.05, 17.01, 17.92], [5.11, 16.88, 18.08], [2.03, 11.74, 18.36], [6.12, 11.61, 18.52], [5.36, 13.51, 18.85], [3.1, 13.6, 19.12], [2.29, 17.71, 19.71], [0.04, 18.0, 19.69], [5.62, 10.44, 20.11], [3.05, 10.41, 20.34], [0.1, 14.52, 21.19], [2.63, 14.21, 21.26], [2.95, 16.44, 21.56], [5.21, 16.93, 21.47], [0.26, 10.97, 23.62], [2.4, 11.09, 22.83], [3.22, 13.0, 22.89], [5.31, 12.83, 22.95], [1.84, 17.99, 22.86], [5.98, 17.75, 23.21], [5.3, 19.57, 23.84], [3.04, 0.05, 24.34], [2.58, 14.07, 24.52], [0.29, 14.35, 24.19], [5.42, 16.36, 24.61], [2.99, 16.74, 24.5], [2.07, 1.78, 36.59], [3.15, 0.37, 36.07], [0.2, 1.78, 36.03], [4.38, 1.78, 35.61], [2.75, 0.38, 34.27], [3.89, 1.78, 33.76], [0.81, 0.38, 33.72], [5.03, 0.38, 33.22], [3.38, 1.78, 31.93], [4.52, 0.38, 31.41], [1.45, 1.78, 31.41], [5.66, 1.78, 30.86], [4.01, 0.37, 29.58], [5.15, 1.76, 29.02], [2.08, 0.38, 29.04], [0.15, 0.37, 28.47], [4.65, 1.72, 27.16], [5.88, 0.3, 26.65], [2.69, 1.7, 26.66], [0.78, 1.74, 26.17], [2.07, 4.58, 36.59], [3.15, 3.18, 36.07], [0.2, 4.59, 36.03], [4.38, 4.59, 35.61], [2.75, 3.18, 34.27], [3.89, 4.59, 33.76], [0.81, 3.18, 33.72], [5.03, 3.18, 33.22], [3.38, 4.59, 31.93], [4.52, 3.18, 31.41], [1.45, 4.59, 31.41], [5.67, 4.59, 30.88], [4.02, 3.17, 29.58], [5.17, 4.59, 29.05], [2.08, 3.16, 29.09], [0.15, 3.17, 28.55], [4.67, 4.59, 27.22], [5.86, 3.13, 26.75], [2.71, 4.6, 26.84], [0.8, 4.56, 26.3], [2.07, 7.39, 36.59], [3.15, 5.99, 36.07], [0.2, 7.39, 36.03], [4.38, 7.39, 35.61], [2.75, 5.99, 34.27], [3.89, 7.39, 33.76], [0.81, 5.99, 33.72], [5.03, 5.99, 33.22], [3.38, 7.39, 31.93], [4.52, 5.99, 31.41], [1.45, 7.39, 31.41], [5.66, 7.39, 30.87], [4.02, 5.99, 29.59], [5.16, 7.4, 29.03], [2.08, 5.99, 29.08], [0.16, 6.0, 28.52], [4.68, 7.43, 27.19], [5.86, 6.03, 26.68], [2.72, 7.46, 26.77], [0.85, 7.44, 26.21], [2.07, 10.2, 36.59], [3.15, 8.79, 36.07], [0.2, 10.2, 36.03], [4.38, 10.2, 35.61], [2.75, 8.79, 34.27], [3.89, 10.2, 33.76], [0.81, 8.79, 33.72], [5.03, 8.8, 33.22], [3.38, 10.2, 31.93], [4.52, 8.8, 31.41], [1.45, 10.2, 31.41], [5.66, 10.2, 30.87], [4.01, 8.8, 29.59], [5.15, 10.19, 29.05], [2.07, 8.81, 29.1], [0.15, 8.8, 28.5], [4.65, 10.2, 27.22], [5.86, 8.84, 26.64], [2.7, 10.22, 26.78], [0.84, 10.26, 26.2], [2.07, 13.0, 36.59], [3.15, 11.6, 36.07], [0.2, 13.0, 36.03], [4.38, 13.0, 35.61], [2.75, 11.6, 34.27], [3.89, 13.0, 33.76], [0.81, 11.6, 33.72], [5.03, 11.6, 33.22], [3.38, 13.0, 31.93], [4.52, 11.6, 31.41], [1.45, 13.01, 31.41], [5.66, 13.0, 30.88], [4.01, 11.6, 29.59], [5.14, 12.99, 29.07], [2.08, 11.62, 29.06], [0.15, 11.6, 28.54], [4.63, 12.99, 27.22], [5.84, 11.59, 26.74], [2.67, 12.96, 26.73], [0.75, 12.97, 26.22], [2.07, 15.81, 36.59], [3.15, 14.41, 36.07], [0.2, 15.81, 36.03], [4.38, 15.81, 35.61], [2.75, 14.41, 34.27], [3.89, 15.81, 33.76], [0.81, 14.41, 33.72], [5.03, 14.41, 33.22], [3.38, 15.81, 31.93], [4.52, 14.41, 31.41], [1.45, 15.81, 31.41], [5.67, 15.82, 30.91], [4.02, 14.4, 29.61], [5.19, 15.82, 29.1], [2.08, 14.38, 29.15], [0.16, 14.38, 28.63], [4.72, 15.79, 27.31], [5.87, 14.37, 26.82], [2.77, 15.79, 26.98], [0.92, 15.72, 26.44], [2.07, 18.61, 36.59], [3.15, 17.21, 36.07], [0.2, 18.62, 36.03], [4.38, 18.62, 35.61], [2.75, 17.21, 34.27], [3.89, 18.62, 33.76], [0.81, 17.21, 33.72], [5.03, 17.21, 33.22], [3.38, 18.62, 31.93], [4.52, 17.21, 31.41], [1.45, 18.62, 31.41], [5.66, 18.62, 30.87], [4.03, 17.22, 29.6], [5.16, 18.61, 29.02], [2.09, 17.25, 29.13], [0.17, 17.23, 28.56], [4.7, 18.55, 27.16], [5.92, 17.13, 26.7], [2.74, 18.57, 26.69], [0.86, 18.55, 26.19]], "relaxed_positions_A": [[0.35, 7.02, 7.17], [2.65, 6.42, 6.61], [3.12, 8.34, 7.63], [5.19, 9.1, 7.13], [0.28, 3.31, 8.57], [2.35, 3.35, 7.81], [3.1, 5.21, 8.21], [5.19, 5.13, 8.27], [1.94, 0.06, 8.65], [6.03, 9.67, 8.91], [5.21, 1.68, 9.37], [2.92, 1.93, 9.49], [2.34, 5.95, 10.02], [0.05, 6.17, 10.04], [5.6, 8.35, 10.46], [3.07, 8.39, 10.48], [0.03, 2.7, 11.5], [2.51, 2.64, 11.57], [3.1, 4.79, 11.86], [5.36, 5.07, 11.9], [0.03, 9.17, 12.5], [2.29, 9.27, 12.76], [3.05, 1.34, 13.1], [5.11, 1.21, 13.26], [2.03, 5.89, 13.54], [6.12, 5.76, 13.7], [5.36, 7.65, 14.03], [3.1, 7.75, 14.3], [2.29, 2.03, 14.89], [0.03, 2.31, 14.94], [5.58, 4.49, 15.24], [3.09, 4.42, 15.32], [0.01, 8.53, 16.3], [2.51, 8.46, 16.37], [3.1, 0.82, 16.68], [5.36, 1.1, 16.72], [0.03, 5.2, 17.32], [2.29, 5.3, 17.58], [3.05, 7.19, 17.92], [5.11, 7.06, 18.08], [2.03, 1.92, 18.36], [6.12, 1.79, 18.52], [5.36, 3.68, 18.85], [3.1, 3.78, 19.12], [2.29, 7.89, 19.71], [0.03, 8.28, 19.68], [5.62, 0.5, 20.06], [3.14, 0.42, 20.06], [0.04, 4.9, 20.98], [2.54, 4.48, 21.16], [3.01, 6.65, 21.53], [5.23, 7.2, 21.55], [0.14, 1.18, 22.14], [2.42, 1.24, 22.35], [3.23, 3.12, 22.59], [5.32, 3.12, 22.61], [1.87, 7.94, 23.04], [6.01, 7.54, 23.43], [5.23, 9.22, 24.41], [3.01, 8.96, 24.64], [2.6, 3.56, 24.5], [0.39, 3.96, 24.27], [5.33, 5.92, 24.53], [2.81, 6.07, 24.4], [0.35, 16.84, 7.17], [2.65, 16.24, 6.61], [3.12, 18.17, 7.63], [5.19, 18.92, 7.13], [0.28, 13.13, 8.57], [2.35, 13.17, 7.81], [3.1, 15.04, 8.21], [5.19, 14.95, 8.27], [1.94, 9.88, 8.65], [6.03, 19.49, 8.91], [5.21, 11.51, 9.37], [2.92, 11.75, 9.49], [2.34, 15.77, 10.02], [0.05, 15.99, 10.04], [5.6, 18.17, 10.46], [3.07, 18.21, 10.48], [0.03, 12.52, 11.5], [2.51, 12.46, 11.57], [3.1, 14.61, 11.86], [5.36, 14.89, 11.9], [0.03, 19.0, 12.5], [2.29, 19.09, 12.76], [3.05, 11.16, 13.1], [5.11, 11.03, 13.26], [2.03, 15.71, 13.54], [6.12, 15.58, 13.7], [5.36, 17.47, 14.03], [3.1, 17.57, 14.3], [2.29, 11.85, 14.89], [0.03, 12.13, 14.94], [5.58, 14.31, 15.24], [3.09, 14.24, 15.32], [0.01, 18.35, 16.3], [2.51, 18.29, 16.37], [3.1, 10.64, 16.68], [5.36, 10.92, 16.72], [0.03, 15.03, 17.32], [2.29, 15.12, 17.58], [3.05, 17.01, 17.92], [5.11, 16.88, 18.08], [2.03, 11.74, 18.36], [6.12, 11.61, 18.52], [5.36, 13.51, 18.85], [3.1, 13.6, 19.12], [2.29, 17.71, 19.71], [0.05, 17.99, 19.69], [5.61, 10.43, 20.11], [3.06, 10.41, 20.35], [0.06, 14.45, 21.14], [2.61, 14.25, 21.24], [2.98, 16.47, 21.55], [5.24, 16.89, 21.47], [0.22, 10.99, 23.56], [2.39, 11.11, 22.79], [3.18, 13.03, 22.87], [5.29, 12.87, 22.98], [1.84, 17.99, 22.85], [5.97, 17.75, 23.2], [5.28, 19.58, 23.8], [3.01, 0.08, 24.41], [2.56, 14.09, 24.52], [0.28, 14.39, 24.21], [5.39, 16.41, 24.65], [2.95, 16.8, 24.57], [2.08, 1.76, 36.63], [3.15, 0.36, 36.11], [0.2, 1.77, 36.07], [4.38, 1.77, 35.64], [2.75, 0.36, 34.31], [3.89, 1.77, 33.8], [0.81, 0.36, 33.75], [5.03, 0.36, 33.26], [3.38, 1.77, 31.97], [4.52, 0.36, 31.44], [1.45, 1.77, 31.44], [5.67, 1.76, 30.9], [4.01, 0.36, 29.61], [5.15, 1.75, 29.06], [2.09, 0.37, 29.08], [0.16, 0.36, 28.52], [4.66, 1.72, 27.21], [5.88, 0.31, 26.69], [2.69, 1.7, 26.73], [0.79, 1.74, 26.2], [2.08, 4.57, 36.63], [3.15, 3.17, 36.11], [0.2, 4.57, 36.07], [4.38, 4.57, 35.64], [2.75, 3.17, 34.31], [3.89, 4.57, 33.8], [0.81, 3.17, 33.75], [5.03, 3.17, 33.26], [3.38, 4.57, 31.97], [4.52, 3.17, 31.44], [1.45, 4.57, 31.44], [5.67, 4.57, 30.91], [4.01, 3.16, 29.62], [5.17, 4.58, 29.08], [2.08, 3.15, 29.11], [0.15, 3.15, 28.58], [4.68, 4.58, 27.26], [5.86, 3.13, 26.78], [2.71, 4.58, 26.87], [0.8, 4.54, 26.31], [2.08, 7.38, 36.63], [3.15, 5.97, 36.11], [0.2, 7.38, 36.07], [4.38, 7.38, 35.64], [2.75, 5.97, 34.31], [3.89, 7.38, 33.8], [0.81, 5.97, 33.75], [5.03, 5.98, 33.26], [3.38, 7.38, 31.97], [4.52, 5.98, 31.44], [1.45, 7.38, 31.44], [5.67, 7.38, 30.91], [4.02, 5.98, 29.62], [5.17, 7.39, 29.06], [2.08, 5.98, 29.12], [0.17, 5.99, 28.56], [4.69, 7.42, 27.23], [5.85, 6.02, 26.69], [2.71, 7.44, 26.82], [0.85, 7.43, 26.22], [2.08, 10.18, 36.63], [3.15, 8.78, 36.11], [0.2, 10.18, 36.07], [4.38, 10.18, 35.64], [2.75, 8.78, 34.31], [3.89, 10.18, 33.8], [0.81, 8.78, 33.75], [5.03, 8.78, 33.26], [3.38, 10.18, 31.97], [4.52, 8.78, 31.44], [1.45, 10.18, 31.44], [5.67, 10.18, 30.91], [4.01, 8.78, 29.63], [5.16, 10.18, 29.08], [2.08, 8.79, 29.13], [0.17, 8.79, 28.54], [4.67, 10.19, 27.26], [5.87, 8.83, 26.66], [2.71, 10.21, 26.81], [0.85, 10.27, 26.24], [2.08, 12.99, 36.63], [3.15, 11.58, 36.11], [0.2, 12.99, 36.07], [4.38, 12.99, 35.64], [2.75, 11.59, 34.31], [3.89, 12.99, 33.8], [0.81, 11.59, 33.75], [5.03, 11.59, 33.26], [3.38, 12.99, 31.97], [4.52, 11.59, 31.44], [1.45, 12.99, 31.44], [5.67, 12.99, 30.92], [4.01, 11.58, 29.63], [5.15, 12.98, 29.1], [2.09, 11.6, 29.1], [0.16, 11.59, 28.58], [4.64, 12.98, 27.27], [5.86, 11.59, 26.79], [2.68, 12.96, 26.78], [0.76, 12.96, 26.28], [2.08, 15.79, 36.63], [3.15, 14.39, 36.11], [0.2, 15.8, 36.07], [4.38, 15.8, 35.64], [2.75, 14.39, 34.31], [3.89, 15.8, 33.8], [0.81, 14.39, 33.75], [5.03, 14.39, 33.26], [3.38, 15.8, 31.97], [4.52, 14.39, 31.44], [1.45, 15.8, 31.44], [5.67, 15.8, 30.94], [4.02, 14.39, 29.64], [5.19, 15.8, 29.12], [2.09, 14.37, 29.17], [0.17, 14.37, 28.65], [4.73, 15.78, 27.33], [5.89, 14.36, 26.85], [2.76, 15.77, 27.01], [0.92, 15.71, 26.46], [2.08, 18.6, 36.63], [3.15, 17.2, 36.11], [0.2, 18.6, 36.07], [4.38, 18.6, 35.64], [2.75, 17.2, 34.31], [3.89, 18.6, 33.8], [0.81, 17.2, 33.75], [5.03, 17.2, 33.26], [3.38, 18.6, 31.97], [4.52, 17.2, 31.44], [1.45, 18.6, 31.44], [5.67, 18.61, 30.91], [4.03, 17.21, 29.63], [5.17, 18.6, 29.06], [2.1, 17.23, 29.16], [0.18, 17.22, 28.59], [4.7, 18.55, 27.21], [5.92, 17.13, 26.72], [2.74, 18.58, 26.76], [0.86, 18.56, 26.2]], "largest_force_eV_per_A": 0.025}, "notes_on_the_results": {"known_limit": "Against measurements of liquid metals on crystals with a gap, this method's works of separation did worse than predicting no change. They are those of ideal, clean faces, and can be many times the measured ones, above all on diamond, SiC and nitrides. ", "warnings": ["The joined cell has rearranged, moving an atom of Cu in AgCu₂PS₄ by 1.4 Å, and another search could end elsewhere."]}, "run_times": ["structure search with the learned potential PET-MAD and D3 (268 atoms): 521 s on 16 vCPUs (AMD EPYC).", "r²SCAN+rVV10 potentials and edges of a bulk crystal in our DFT code (16 atoms): 9 s on 16 vCPUs (AMD EPYC).", "HSE06 band edges of a bulk crystal in our DFT code (16 atoms): 15 s on 16 vCPUs (AMD EPYC).", "r²SCAN+rVV10 relaxation of a slab in our DFT code, 3 runs (128 to 268 atoms): 265 to 4,748 s each on 16 vCPUs (Intel Xeon).", "r²SCAN+rVV10 single point of a slab in our DFT code (268 atoms): 349 s on 60 vCPUs (Intel Xeon).", "r²SCAN+rVV10 single point of a slab in our DFT code, 2 runs (128 to 140 atoms): 327 to 508 s each on 16 vCPUs (AMD EPYC, Intel Xeon)."]}